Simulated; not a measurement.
{"reaction": "Co(Me-amd)2 + AlH3 → CoH(Me-amd) + AlH2(Me-amd)", "what": "Exchange of ligands in the gas: Me-amd on Co changes places with H on the Al of AlH3.", "abbreviations": {"Me-amd": "N,N'-dimethylacetamidinate, C4H9N2"}, "about": "One reaction of two uncharged molecules in the gas. The first is a precursor for atomic layer or chemical vapour deposition, a fragment of one or the product of its earlier exchanges, and the other a co-reactant, etchant, by-product or radical that it may meet. Such reactions run where doses overlap, and are only analogues of those on a surface. The reaction was listed by rule, so the same pair may react faster in another way, and its molecules may never have been made. Each is taken as a monomer, though some, such as BH3 and many of Al's, dimerise. Formulas show which atoms are joined, and no multiple bonds.", "method": {"program": "PySCF 2.15.1, in Gaussian basis sets with density fitting. Elements beyond Kr have scalar-relativistic core potentials, and lighter ones no relativity.", "search": "The learned potential OrbMol-v2 searched each molecule's shapes, conformers and spins. It sought the path from random guesses with the bonds half made, and by drawing the free molecules together, and followed each saddle down on both sides. Isomers of one complex are taken to interconvert freely.", "structures": "The lowest few forms of each molecule and the lowest path's saddles were relaxed in ωB97X-D3(BJ), in def2-TZVP with def2-SVP on C and H. So were that path's intermediates, and the reactants' complex and the deepest one where the potential binds them by over 34 kJ/mol, in one whole spin. That functional also gave the harmonic vibrations (by finite differences), the dipoles, the Mayer bond orders and the Hirshfeld charges, whose free atoms are spherical, spin-restricted Hartree–Fock ones.", "energies": "Single points on those structures in def2-TZVPD, with no counterpoise correction. ωB97M-V is the main method, and each molecule has the spin that is lowest in it. Open shells are unrestricted, and so is a singlet saddle, pair's complex or molecule with a partly filled d shell, where ωB97X-D3(BJ) finds that lower. Those states were tested for stability only in that functional, from which the others start. The d⁰ molecules of Cr, Ru and Os were tested too, unless a doubt says otherwise, but are taken as open shells only where all four functionals prefer that by 8 kJ/mol or more, since exact exchange favours it. Other singlet molecules are restricted and untested. r²SCAN has no exact exchange, and usually puts barriers too low. Spin–orbit coupling is left out, but for the levels of free O, OH and halogen atoms, which are from separate first-order PBE0 runs in our DFT code.", "thermal_terms": "Ideal gases at 1 bar, of rigid rotors with unscaled harmonic vibrations, each in one conformer. The entropy of modes under about 100 cm⁻¹ is damped by Grimme's formula. All the methods share these terms.", "rates": "Transition-state theory from the free reactants over each saddle, with Eckart's tunnelling. That is in series with their meeting, as hard spheres 5 Å across, and with the products' parting, by detailed balance with such a meeting (or for a single product, with its falling apart at kT/h). They're forward rates, in the limit of high pressure, with any complex in a steady state. An error of 10 kJ/mol changes one eightfold at 300 °C. The shared entropies' error can be tenfold too, and isn't in the spread."}, "known_errors": ["Against measurements on small molecules, ωB97M-V missed three of our five marks. Its reaction enthalpies are off by 7 kJ/mol on average (8%) in 27 cases with no transition metal, which passed, and by 20 (24%) in 14 with one, which missed. Its 16 rates of abstraction are off threefold on average, which passed. Its 12 other rates are off twentyfold, and their changes between like cases by 106%, which missed. The worst are its only two of transition metals: Ti(NMe2)4 with NH3 is ten million times too slow, for no known reason, and Fe(CO)4 with H2, which changes spin, 20,000 times too fast. Its 20 activation energies are off by 7 kJ/mol (42%), which missed. In that order CCSD(T), which lacks that Ti case, is off by 6%, 16%, elevenfold, eightfold and 21%. Four more cases have no calculated rate. Nearly all the rates are of silanes and germanes, and none is of Mo, W, Ru, Rh or Ir, nor of an exchange between centres, a silylation, an addition to an oxo or a transfer of O.", "In 47 random cases with a rate, most of them small, a separate search from other random starts gave one over ten times higher in 1 (2%), by 300,000 times, and over ten times lower in 2.", "DFT refines only the potential's lowest saddle for a stage, unless that fails. "], "molecules": {"Co(Me-amd)2": {"spin": "quartet", "other_spins_over_it_kJ_mol": {"doublet": {"ωB97M-V": 30.2, "PW6B95-D3(BJ)": 22.3, "PBE0-D3(BJ)": 30.6, "r²SCAN-D4": 2.8}}, "reacting_bonds": ["Co–N 2.03 Å, order 0.54; summed over that group's 2 donor atoms, 1.08"], "charges_e": ["Co +0.37"], "dipole_D": 0.03, "symmetry_number": 4}, "AlH3": {"spin": "singlet", "reacting_bonds": ["Al–H 1.59 Å, order 0.95"], "charges_e": ["Al +0.49"], "dipole_D": 0.0, "symmetry_number": 6}, "CoH(Me-amd)": {"spin": "quartet", "reacting_bonds": ["Co–H 1.59 Å, order 0.96"], "charges_e": ["Co +0.35"], "dipole_D": 4.06, "symmetry_number": 1}, "AlH2(Me-amd)": {"spin": "singlet", "reacting_bonds": ["Al–N 1.93 Å, order 0.66; summed over that group's 2 donor atoms, 1.31"], "charges_e": ["Al +0.39"], "dipole_D": 4.77, "symmetry_number": 2}}, "reaction_enthalpy_at_298_K_kJ_mol": {"ωB97M-V": -56.6, "PW6B95-D3(BJ)": -60.9, "PBE0-D3(BJ)": -61.4, "r²SCAN-D4": -58.6, "range": "4.8 kJ/mol, 8% of their mean size", "signs": "agree"}, "of_which_zero_point_kJ_mol": 3.3, "reaction_entropy_at_298_K_J_mol_K": 44.7, "ωB97M-V_reaction_free_energy_at_1_bar_kJ_mol": {"100 °C": -73.7, "200 °C": -79.0, "300 °C": -84.3, "400 °C": -89.8}, "paths": [{"whole_spin": "quartet", "tries": 176, "path": "The lowest that one search found. A lower one may exist.", "another_search": "Those tries were in two searches, and the other's path is 0.0 powers of ten slower at 300 °C in ωB97M-V.", "stages": [{"no_barrier": "On the potential the free reactants can fall together into an intermediate with both the old and the new bonds with no barrier. ωB97X-D3(BJ) single points at 18 places on that approach, from +5 to -206 kJ/mol over those molecules in their lowest spins, show none over 4 kJ/mol, though one between two of them wouldn't show, and that functional and basis tend to bind more than ωB97M-V does."}, {"no_barrier": "On the potential the free products can fall together into an intermediate with both the old and the new bonds with no barrier. ωB97X-D3(BJ) single points at 17 places on that approach, from +6 to -147 kJ/mol over those molecules in their lowest spins, show none over 4 kJ/mol, though one between two of them wouldn't show, and that functional and basis tend to bind more than ωB97M-V does."}], "lowest_complexes_found": [{"what": "the products' complex", "enthalpy_over_the_free_reactants_at_298_K_kJ_mol": {"ωB97M-V": -250.8, "PW6B95-D3(BJ)": -246.6, "PBE0-D3(BJ)": -257.1, "r²SCAN-D4": -272.4, "range": "25.8 kJ/mol, 10% of their mean size", "signs": "agree"}, "entropy_at_298_K_J_mol_K": -189.2, "parting": ["Co–N 2.02 Å, order 0.46", "Al–H 4.09 Å, order 0.00"], "forming": ["Co–H 1.60 Å, order 1.01", "Al–N 1.89 Å, order 0.79; summed over that group's 2 donor atoms, 0.81"], "other_bonds_between_the_two": ["Co–Al 2.66 Å, order 0.23", "Co–H 1.75 Å, order 0.35", "N–Al 1.89 Å, order 0.78"], "charge_on_the_first_reactants_atoms_e": 0.11, "spin_on_them": 2.83}, {"what": "an intermediate with both the old and the new bonds", "enthalpy_over_the_free_reactants_at_298_K_kJ_mol": {"ωB97M-V": -214.3, "PW6B95-D3(BJ)": -220.6, "PBE0-D3(BJ)": -224.3, "r²SCAN-D4": -236.7, "range": "22.4 kJ/mol, 10% of their mean size", "signs": "agree"}, "entropy_at_298_K_J_mol_K": -175.1, "parting": ["Co–N 2.03 Å, order 0.53", "Al–H 1.67 Å, order 0.67"], "forming": ["Co–H 1.85 Å, order 0.30", "Al–N 1.88 Å, order 0.80"], "other_bonds_between_the_two": ["Co–Al 2.45 Å, order 0.41", "Co–H 1.86 Å, order 0.29"], "charge_on_the_first_reactants_atoms_e": 0.07, "spin_on_them": 2.87}]}], "rates": {"no_saddle": "The methods enter only by the reaction's free energy, so their agreement says nothing of the rate's error.", "°C": [100, 200, 300, 400], "log10_rate_constant_cm3_per_molecule_and_s": {"hard spheres": [-9.4, -9.3, -9.3, -9.2]}, "ωB97M-V_log10_chance_per_collision": [0.0, 0.0, 0.0, 0.0], "ωB97M-V_limited_at_300_°C_by": "the reactants' meeting, so this is only a ceiling, and the need to line up can make the real rate far lower"}, "doubts": ["Some of these results are doubtful; see the notes after them."], "notes_on_the_results": {"doubts": ["At 100 °C and 1 bar a complex's free energy in ωB97M-V is 107 kJ/mol under both the free reactants' and the products'. So once collisions have cooled it the pair can be held there, and the products may come far more slowly than this rate, which counts only free reactants."]}, "run_times": ["search over shapes, conformers and spins, with the learned potential OrbMol-v2 (31 atoms): 229 s on 16 vCPUs (AMD EPYC).", "ωB97X-D3(BJ) relaxations and vibrations, and single points in four functionals, in PySCF (31 atoms): 16,410 s on 16 vCPUs (AMD EPYC).", "search over shapes, conformers and spins, with the learned potential OrbMol-v2, 3 runs (4 to 18 atoms): 13 to 59 s each on 4 vCPUs (AMD EPYC, Intel Xeon).", "ωB97X-D3(BJ) relaxations and vibrations, and single points in four functionals, in PySCF (4 atoms): 15 s on 4 vCPUs (AMD EPYC).", "ωB97X-D3(BJ) relaxations and vibrations, and single points in four functionals, in PySCF, 2 runs (17 to 18 atoms): 663 to 2,740 s each on 8 vCPUs (AMD EPYC, Intel Xeon).", "search for a reaction's path, with the learned potential OrbMol-v2, 2 runs (35 atoms): 2,227 to 2,401 s each on 16 vCPUs (AMD EPYC).", "ωB97X-D3(BJ) single points along a path, in PySCF, 3 runs (35 atoms): 7,042 to 16,952 s each on 16 vCPUs (AMD EPYC).", "ωB97X-D3(BJ) saddle search and vibrations, and single points in four functionals, in PySCF (35 atoms): 55,062 s on 16 vCPUs (AMD EPYC).", "ωB97X-D3(BJ) relaxation of a complex, its vibrations, and single points in four functionals, in PySCF, 4 runs (35 atoms): 13,871 to 16,731 s each on 16 vCPUs (AMD EPYC)."]}